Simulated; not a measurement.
{"material": "Fd-3m La₂Hf₂O₇(110) on P2₁/c Ca₃WO₆(010)", "family": "junctions of semiconductors and insulators", "design": {"substrate": "Ca3WO6", "film": "La2Hf2O7", "fit": 1}, "method": "One abrupt interface between two stoichiometric slabs in vacuum, at 0 K, with the film strained to the substrate. Indices are on the axes of each space group's standard setting. Each crystal was relaxed beforehand in r²SCAN+rVV10 in VASP. The learned potential PET-MAD ranked its faces and endings, and with D3 chose the arrangement, and but for magnetic metals and some other magnets set the film's thinning and inner displacements and each slab's far face, which DFT holds as they are. r²SCAN+rVV10 in our DFT code (PAW, 480 eV, dipole correction) relaxed up to 6 Å on each side of the interface, and the same atoms of each slab alone, for up to three pairs of endings. The values are those of the pair with the highest work of separation less the cost of its two cuts, which is the potential's less what the bare slabs gain in DFT. Band edges are those of the unstrained bulk crystals in HSE06, plus any spin–orbit shift from r²SCAN in VASP, lined up by the atoms' potentials in each slab's middle, and followed to the interface along any field there.", "check_against_measurements": {"summary": "The valence offsets were compared with published measurements on 103 pairs, whatever face was measured, and the conduction offsets on 40, many of them derived from measured gaps. They were 0.91 and 0.93 eV off (root mean square). Half of the valence offsets were within 0.38 eV, but 19 missed by over 1 eV, and the worst by 3.9 eV. Sorted afterwards, those with a face that is said to be made neutral by a partly filled plane, or with a warning of a field, did no better than predicting no change, and those with a gap of over 6 eV were about 1.2 eV off. The work and the dipole are unchecked. About a fifth of the library was added after this comparison: most of its magnets, ordered alloys and semimetals, every crystal of over 24 atoms, and those with Pr, Nd or a noble gas.", "properties": {"valence offset": {"bar": "missed, with a mean error in a change of 0.92 eV, against a bar of 0.35 and 1.76 for predicting no change", "least_change_taken_as_resolved": "0.95 eV"}, "conduction offset": {"bar": "missed, with a mean error in a change of 0.70 eV, against a bar of 0.35 and 1.42 for predicting no change", "least_change_taken_as_resolved": "0.95 eV"}}}, "known_limit": "Our DFT code often warns that a k-mesh, which is shifted off Γ, lacks the crystal's symmetry. For 107 bulk crystals with that warning, the HSE06 gaps were within 0.1 eV of VASP's. Its effect on the slabs is untested.", "warnings": ["Nothing tests how far the two crystals would react in time, or whether this interface could be grown. Other faces, endings or oxygen contents can give very different values."], "caution": "Some of these results are doubtful; see the notes after them.", "substrate": {"formula": "Ca3WO6", "space_group": "P2_1/c", "lattice_lengths_A": [5.518, 5.811, 9.664], "face": "(010)", "cells_in_the_ending": 1, "outer_planes_before_relaxing": "O₂, CaO at 1.0 Å, CaW at 1.3 Å, CaO at 1.6 Å", "on_the_relaxed_bare_face": "each element's outermost atom lies at a depth of 0.0 Å for O, 0.7 Å for Ca and 1.2 Å for W", "hse06_gap_eV": 4.62, "r2scan_rvv10_gap_without_spin_orbit_coupling_eV": 3.63, "spin_orbit_coupling_included": true, "bare_ionisation_energy_eV": 7.36, "bare_electron_affinity_eV": 2.74}, "film": {"formula": "La2Hf2O7", "space_group": "Fd-3m", "lattice_lengths_A": [10.736, 10.736, 10.736], "face": "(110)", "cells_in_the_ending": 1, "outer_planes_before_relaxing": "O₂, LaHf at 0.3 Å, O₂ at 0.7 Å, La₂Hf₂O₆ at 2.2 Å (the cut goes through a plane of O₄, and leaves it partly filled, with O₂)", "on_the_relaxed_bare_face": "each element's outermost atom lies at a depth of 0.0 Å for O, 0.2 Å for La and 0.3 Å for Hf", "note": "The lattice lengths are the unstrained crystal's, and the bare levels the strained film's.", "hse06_gap_eV": 5.9, "r2scan_rvv10_gap_without_spin_orbit_coupling_eV": 4.76, "spin_orbit_coupling_included": true, "bare_ionisation_energy_eV": 6.73, "bare_electron_affinity_eV": 0.83}, "fit": "1 cell of La₂Hf₂O₇(110) on 2 of Ca₃WO₆(010), with [1-10] along [101], in 87.9 Å² and 250 atoms; the film is strained by +5.0% and +2.8% in the plane and −2.4% along its normal", "values": {"valence_offset_eV": 0.33, "conduction_offset_eV": 1.61, "work_of_separation_J_per_m2": 1.04, "shortest_distance_across_A": 2.01, "interface_dipole_eV": -0.3, "alignment": "staggered (type II), with the lower conduction edge in Ca₃WO₆ and the higher valence edge in La₂Hf₂O₇"}, "standard_errors": {}, "definitions": {"valence_offset_eV": "The film's valence edge less the substrate's.", "conduction_offset_eV": "The film's conduction edge less the substrate's.", "work_of_separation_J_per_m2": "The energy to part the interface into two relaxed slabs, with the film still strained.", "shortest_distance_across_A": "The shortest distance between an atom of the substrate and one of the film.", "interface_dipole_eV": "How far joining raises the film's levels against the substrate's, from where a common vacuum level puts them."}, "search": ["the learned potential PET-MAD, with D3's dispersion, relaxed 32 placings of 2 pairs of endings, and has a work of separation of 1.08 J/m² for this one", "Ca₃WO₆ ends, before relaxing and in one cell of its face, in O₂, CaO at 1.0 Å, CaW at 1.3 Å, CaO at 1.6 Å", "La₂Hf₂O₇ ends, before relaxing and in one cell of its face, in O₂, LaHf at 0.3 Å, O₂ at 0.7 Å, La₂Hf₂O₆ at 2.2 Å (the cut goes through a plane of O₄, and leaves it partly filled, with O₂)"], "other_endings": ["in the same DFT with Ca₃WO₆ ending in O, O at 0.6 Å, CaO at 1.3 Å, CaW at 1.6 Å (the cut goes through a plane of O₂, and leaves it partly filled, with O), which ranks 0.08 J/m² behind: valence offset −0.73 eV, conduction offset +0.55 eV, dipole −1.42 eV and work of separation 1.00 J/m², with a bare ionisation energy of 7.42 eV for Ca₃WO₆ and O–Ca nearest across (its joined cell's furthest atom, of O, moved 2.84 Å; less sure, for a rearranged joined cell)"], "bonding": "shortest distance across 2.01 Å (O–W, the film's atom first); contacts within 1.17 times their covalent radii and 0.7 Å of both atoms' shortest: O–W 1.1 per nm² at 2.01 Å, O–Ca 3.4 per nm² at 2.31–2.48 Å, La–O 4.5 per nm² at 2.31–2.70 Å", "structure": {"cell_A": [[-0.049, 7.967, 0.0], [-11.036, 0.0, 0.0], [0.0, 0.0, 53.76]], "symbols": "O O Ca O Ca W O Ca O O O O Ca O Ca W O Ca O O O O Ca O Ca W O Ca O O O O Ca O Ca W O Ca O O O O Ca O Ca W O Ca O O O O Ca O Ca W O Ca O O O O Ca O Ca W O Ca O O O O Ca O Ca W O Ca O O O O Ca O Ca W O Ca O O O O Ca O Ca W O Ca O O O O Ca O Ca W O Ca O O O O Ca O Ca W O Ca O O O O Ca O Ca W O Ca O O O O Ca O Ca W O Ca O O O O La Hf O O La La Hf Hf O O O O O O O O O O La La Hf Hf O O O O La La Hf Hf O O O O O O O O O O La La Hf Hf O O O O La La Hf Hf O O O O O O O O O O La La Hf Hf O O O O La La Hf Hf O O O O O O O O O O La La Hf Hf O O O O La La Hf Hf O O O O O O O O La Hf O O", "substrate_atoms": 140, "positions_from_the_learned_potential_A": [[-4.91, 3.94, 7.16], [-4.29, 0.2, 7.24], [-10.89, 5.95, 7.88], [-2.21, 1.77, 7.69], [-2.85, 3.96, 7.83], [-2.84, 0.15, 8.34], [-3.1, 6.21, 8.32], [-5.52, 2.08, 8.14], [-1.1, 7.69, 8.87], [-1.0, 4.57, 9.43], [-3.58, 0.57, 9.92], [-3.91, 3.69, 9.95], [-2.7, 5.79, 10.67], [-0.62, 2.21, 10.57], [-5.59, 0.04, 10.96], [-11.04, 3.99, 10.92], [-4.94, 5.82, 11.24], [-2.81, 2.2, 11.39], [-1.57, 4.34, 12.03], [-1.89, 7.4, 12.27], [-4.62, 3.42, 12.57], [-4.33, 0.4, 12.86], [-0.13, 6.02, 13.52], [-2.13, 1.79, 13.56], [-2.78, 3.98, 13.87], [-2.76, 0.0, 13.87], [-3.44, 6.17, 14.18], [-5.44, 1.94, 14.22], [-1.24, 7.56, 14.89], [-0.95, 4.55, 15.17], [-3.68, 0.57, 15.47], [-3.97, 3.58, 15.76], [-2.7, 5.93, 16.43], [-0.65, 2.19, 16.47], [-5.52, 0.0, 16.78], [-0.02, 3.98, 16.78], [-4.91, 5.78, 17.09], [-2.86, 2.04, 17.12], [-1.6, 4.39, 17.79], [-1.89, 7.4, 18.08], [-4.62, 3.42, 18.38], [-4.33, 0.4, 18.67], [-0.13, 6.02, 19.33], [-2.13, 1.79, 19.37], [-2.78, 3.98, 19.68], [-2.76, 0.0, 19.68], [-3.44, 6.17, 19.99], [-5.44, 1.94, 20.03], [-1.24, 7.56, 20.7], [-0.95, 4.55, 20.98], [-3.69, 0.59, 21.28], [-3.98, 3.59, 21.61], [-2.73, 5.89, 22.2], [-0.61, 2.18, 22.31], [-5.53, 7.94, 22.56], [-0.05, 4.0, 22.59], [-4.96, 5.76, 22.98], [-2.86, 2.01, 22.94], [-1.64, 4.33, 23.54], [-1.98, 7.48, 23.72], [-4.68, 3.4, 24.22], [-4.32, 0.53, 24.4], [-11.04, 6.08, 25.09], [-2.17, 1.77, 25.36], [-2.82, 3.93, 25.45], [-2.86, 7.85, 25.35], [-3.5, 6.11, 25.72], [-5.49, 1.85, 25.96], [-1.31, 7.5, 26.31], [-0.85, 4.55, 26.36], [-10.43, 3.94, 7.16], [-9.81, 0.2, 7.24], [-5.37, 5.95, 7.88], [-7.72, 1.77, 7.69], [-8.37, 3.96, 7.83], [-8.35, 0.15, 8.34], [-8.62, 6.21, 8.32], [-11.04, 2.08, 8.14], [-6.62, 7.69, 8.87], [-6.52, 4.57, 9.43], [-9.1, 0.57, 9.92], [-9.43, 3.69, 9.95], [-8.22, 5.79, 10.67], [-6.13, 2.21, 10.57], [-0.07, 0.04, 10.96], [-5.52, 3.99, 10.92], [-10.46, 5.82, 11.24], [-8.33, 2.2, 11.39], [-7.08, 4.34, 12.03], [-7.41, 7.4, 12.27], [-10.14, 3.42, 12.57], [-9.85, 0.4, 12.86], [-5.65, 6.02, 13.52], [-7.65, 1.79, 13.56], [-8.3, 3.98, 13.87], [-8.28, 0.0, 13.87], [-8.95, 6.17, 14.18], [-10.96, 1.94, 14.22], [-6.75, 7.56, 14.89], [-6.46, 4.55, 15.17], [-9.2, 0.57, 15.47], [-9.49, 3.58, 15.76], [-8.22, 5.93, 16.43], [-6.17, 2.19, 16.47], [0.0, 0.0, 16.78], [-5.54, 3.98, 16.78], [-10.43, 5.78, 17.09], [-8.38, 2.04, 17.12], [-7.12, 4.39, 17.79], [-7.41, 7.4, 18.08], [-10.14, 3.42, 18.38], [-9.85, 0.4, 18.67], [-5.65, 6.02, 19.33], [-7.65, 1.79, 19.37], [-8.3, 3.98, 19.68], [-8.28, 0.0, 19.68], [-8.95, 6.17, 19.99], [-10.96, 1.94, 20.03], [-6.75, 7.56, 20.7], [-6.46, 4.55, 20.98], [-9.2, 0.61, 21.28], [-9.49, 3.62, 21.56], [-8.25, 5.79, 22.16], [-6.19, 2.19, 22.29], [-10.99, 0.03, 22.6], [-5.55, 3.97, 22.62], [-10.46, 5.81, 22.86], [-8.38, 2.18, 22.92], [-7.15, 4.36, 23.68], [-7.56, 7.52, 23.58], [-10.08, 3.49, 24.18], [-9.94, 0.39, 24.77], [-5.65, 5.65, 25.37], [-7.87, 1.77, 25.37], [-8.22, 4.0, 25.7], [-8.2, 7.85, 25.22], [-8.84, 6.21, 25.78], [-0.07, 2.27, 25.86], [-6.69, 7.65, 26.25], [-6.28, 3.97, 26.82], [-3.73, 7.66, 46.59], [-3.92, 3.0, 46.6], [-2.35, 5.84, 46.37], [-2.66, 1.51, 46.27], [-1.12, 2.89, 46.03], [-1.12, 7.83, 46.04], [-5.22, 3.45, 44.69], [-5.35, 7.4, 44.55], [-11.04, 3.39, 44.45], [-10.99, 7.55, 44.4], [-3.73, 5.5, 44.62], [-6.43, 1.47, 44.46], [-10.19, 1.49, 44.35], [-0.6, 5.46, 44.64], [-3.34, 1.45, 44.48], [-6.8, 5.45, 44.57], [-1.22, 3.15, 42.95], [-9.38, 3.88, 43.27], [-9.38, 7.01, 43.25], [-1.24, 7.77, 42.94], [-8.05, 1.58, 42.91], [-2.64, 5.42, 42.64], [-2.62, 1.46, 42.6], [-7.95, 5.44, 42.86], [-3.91, 7.81, 42.35], [-6.65, 7.02, 42.36], [-6.69, 3.83, 42.33], [-3.88, 3.09, 42.36], [-10.82, 7.44, 40.85], [-10.79, 3.46, 40.85], [-5.3, 7.44, 40.86], [-5.28, 3.46, 40.85], [-9.44, 1.47, 40.85], [-1.11, 5.45, 40.85], [-4.43, 5.45, 40.85], [-6.12, 1.47, 40.86], [-8.94, 5.45, 40.85], [-1.61, 1.46, 40.85], [-6.69, 7.06, 39.34], [-3.91, 7.82, 39.34], [-3.88, 3.08, 39.34], [-6.67, 3.84, 39.33], [-2.53, 5.45, 39.0], [-8.02, 1.47, 39.0], [-8.05, 5.45, 39.0], [-2.5, 1.46, 39.0], [-9.41, 3.84, 38.67], [-1.14, 3.08, 38.67], [-1.17, 7.82, 38.67], [-9.43, 7.06, 38.67], [-5.28, 3.46, 37.15], [-5.3, 7.44, 37.15], [-10.79, 3.46, 37.15], [-10.82, 7.44, 37.15], [-3.95, 5.45, 37.15], [-6.6, 1.46, 37.15], [-9.92, 1.47, 37.15], [-0.63, 5.45, 37.15], [-3.4, 1.46, 37.15], [-7.15, 5.45, 37.15], [-1.14, 3.08, 35.63], [-9.41, 3.84, 35.63], [-9.43, 7.06, 35.63], [-1.17, 7.82, 35.63], [-8.02, 1.46, 35.3], [-2.53, 5.45, 35.29], [-2.5, 1.47, 35.3], [-8.04, 5.45, 35.3], [-3.91, 7.82, 34.96], [-6.69, 7.06, 34.97], [-6.67, 3.84, 34.96], [-3.89, 3.07, 34.96], [-10.6, 7.24, 33.45], [-10.88, 3.33, 33.53], [-5.34, 7.47, 33.46], [-5.32, 3.44, 33.44], [-9.4, 1.45, 33.42], [-1.11, 5.35, 33.45], [-4.44, 5.47, 33.45], [-6.08, 1.48, 33.5], [-8.85, 5.44, 33.4], [-1.66, 1.62, 33.45], [-6.64, 7.11, 31.9], [-3.95, 7.86, 31.92], [-3.79, 3.09, 32.07], [-6.68, 3.86, 31.96], [-2.77, 5.35, 31.66], [-7.97, 1.69, 31.36], [-7.92, 5.47, 31.42], [-2.63, 1.48, 31.66], [-9.22, 3.85, 30.93], [-1.18, 3.1, 31.22], [-1.16, 7.72, 31.58], [-9.4, 6.96, 31.23], [-5.48, 3.75, 29.05], [-5.39, 7.52, 29.79], [-10.87, 3.34, 29.85], [-11.0, 7.53, 30.07], [-3.85, 5.59, 29.65], [-6.47, 1.59, 29.66], [-10.05, 1.41, 30.03], [-0.36, 5.41, 29.62], [-3.45, 1.57, 29.77], [-6.87, 5.6, 29.68], [-0.67, 2.59, 28.16], [-1.48, 7.89, 28.82], [-2.04, 5.7, 27.93], [-2.48, 1.62, 28.08], [-3.77, 0.43, 27.04], [-3.49, 3.34, 27.59]], "relaxed_positions_A": [[-4.91, 3.94, 7.16], [-4.29, 0.2, 7.24], [-10.89, 5.95, 7.88], [-2.21, 1.77, 7.69], [-2.85, 3.96, 7.83], [-2.84, 0.15, 8.34], [-3.1, 6.21, 8.32], [-5.52, 2.08, 8.14], [-1.1, 7.69, 8.87], [-1.0, 4.57, 9.43], [-3.58, 0.57, 9.92], [-3.91, 3.69, 9.95], [-2.7, 5.79, 10.67], [-0.62, 2.21, 10.57], [-5.59, 0.04, 10.96], [-11.04, 3.99, 10.92], [-4.94, 5.82, 11.24], [-2.81, 2.2, 11.39], [-1.57, 4.34, 12.03], [-1.89, 7.4, 12.27], [-4.62, 3.42, 12.57], [-4.33, 0.4, 12.86], [-0.13, 6.02, 13.52], [-2.13, 1.79, 13.56], [-2.78, 3.98, 13.87], [-2.76, 0.0, 13.87], [-3.44, 6.17, 14.18], [-5.44, 1.94, 14.22], [-1.24, 7.56, 14.89], [-0.95, 4.55, 15.17], [-3.68, 0.57, 15.47], [-3.97, 3.58, 15.76], [-2.7, 5.93, 16.43], [-0.65, 2.19, 16.47], [-5.52, 0.0, 16.78], [-0.02, 3.98, 16.78], [-4.91, 5.78, 17.09], [-2.86, 2.04, 17.12], [-1.6, 4.39, 17.79], [-1.89, 7.4, 18.08], [-4.62, 3.42, 18.38], [-4.33, 0.4, 18.67], [-0.13, 6.02, 19.33], [-2.13, 1.79, 19.37], [-2.78, 3.98, 19.68], [-2.76, 0.0, 19.68], [-3.44, 6.17, 19.99], [-5.44, 1.94, 20.03], [-1.24, 7.56, 20.7], [-0.95, 4.55, 20.98], [-3.69, 0.59, 21.27], [-3.97, 3.6, 21.6], [-2.73, 5.87, 22.21], [-0.61, 2.17, 22.3], [-5.53, 7.94, 22.57], [-0.04, 3.99, 22.59], [-4.97, 5.76, 22.97], [-2.85, 2.01, 22.95], [-1.64, 4.31, 23.53], [-1.98, 7.44, 23.72], [-4.67, 3.4, 24.21], [-4.3, 0.54, 24.39], [-11.04, 6.09, 25.08], [-2.16, 1.77, 25.31], [-2.81, 3.93, 25.47], [-2.85, 7.85, 25.35], [-3.49, 6.11, 25.72], [-5.48, 1.85, 26.0], [-1.29, 7.52, 26.29], [-0.83, 4.54, 26.34], [-10.43, 3.94, 7.16], [-9.81, 0.2, 7.24], [-5.37, 5.95, 7.88], [-7.72, 1.77, 7.69], [-8.37, 3.96, 7.83], [-8.35, 0.15, 8.34], [-8.62, 6.21, 8.32], [-11.04, 2.08, 8.14], [-6.62, 7.69, 8.87], [-6.52, 4.57, 9.43], [-9.1, 0.57, 9.92], [-9.43, 3.69, 9.95], [-8.22, 5.79, 10.67], [-6.13, 2.21, 10.57], [-0.07, 0.04, 10.96], [-5.52, 3.99, 10.92], [-10.46, 5.82, 11.24], [-8.33, 2.2, 11.39], [-7.08, 4.34, 12.03], [-7.41, 7.4, 12.27], [-10.14, 3.42, 12.57], [-9.85, 0.4, 12.86], [-5.65, 6.02, 13.52], [-7.65, 1.79, 13.56], [-8.3, 3.98, 13.87], [-8.28, 0.0, 13.87], [-8.95, 6.17, 14.18], [-10.96, 1.94, 14.22], [-6.75, 7.56, 14.89], [-6.46, 4.55, 15.17], [-9.2, 0.57, 15.47], [-9.49, 3.58, 15.76], [-8.22, 5.93, 16.43], [-6.17, 2.19, 16.47], [0.0, 0.0, 16.78], [-5.54, 3.98, 16.78], [-10.43, 5.78, 17.09], [-8.38, 2.04, 17.12], [-7.12, 4.39, 17.79], [-7.41, 7.4, 18.08], [-10.14, 3.42, 18.38], [-9.85, 0.4, 18.67], [-5.65, 6.02, 19.33], [-7.65, 1.79, 19.37], [-8.3, 3.98, 19.68], [-8.28, 0.0, 19.68], [-8.95, 6.17, 19.99], [-10.96, 1.94, 20.03], [-6.75, 7.56, 20.7], [-6.46, 4.55, 20.98], [-9.2, 0.61, 21.27], [-9.49, 3.61, 21.55], [-8.25, 5.79, 22.17], [-6.19, 2.19, 22.28], [-10.99, 0.02, 22.6], [-5.54, 3.97, 22.62], [-10.45, 5.8, 22.85], [-8.38, 2.17, 22.94], [-7.15, 4.34, 23.68], [-7.57, 7.53, 23.56], [-10.08, 3.49, 24.17], [-9.93, 0.39, 24.73], [-5.65, 5.64, 25.38], [-7.87, 1.77, 25.37], [-8.22, 4.0, 25.73], [-8.19, 7.85, 25.21], [-8.84, 6.21, 25.79], [-0.07, 2.26, 25.88], [-6.66, 7.64, 26.21], [-6.28, 3.96, 26.81], [-3.72, 7.67, 46.62], [-3.91, 3.01, 46.63], [-2.34, 5.85, 46.4], [-2.65, 1.52, 46.3], [-1.11, 2.9, 46.06], [-1.11, 7.84, 46.07], [-5.21, 3.46, 44.72], [-5.34, 7.41, 44.58], [-11.03, 3.4, 44.49], [-10.98, 7.56, 44.43], [-3.72, 5.51, 44.65], [-6.42, 1.47, 44.49], [-10.18, 1.5, 44.38], [-0.59, 5.47, 44.67], [-3.33, 1.46, 44.51], [-6.79, 5.46, 44.6], [-1.21, 3.16, 42.98], [-9.37, 3.89, 43.3], [-9.37, 7.02, 43.28], [-1.23, 7.78, 42.97], [-8.04, 1.59, 42.94], [-2.63, 5.43, 42.67], [-2.61, 1.47, 42.63], [-7.93, 5.44, 42.89], [-3.9, 7.82, 42.38], [-6.64, 7.03, 42.39], [-6.68, 3.84, 42.36], [-3.87, 3.1, 42.39], [-10.81, 7.45, 40.88], [-10.78, 3.47, 40.88], [-5.29, 7.45, 40.89], [-5.26, 3.47, 40.88], [-9.43, 1.48, 40.88], [-1.1, 5.46, 40.88], [-4.41, 5.46, 40.88], [-6.11, 1.47, 40.89], [-8.93, 5.45, 40.89], [-1.6, 1.47, 40.88], [-6.68, 7.07, 39.37], [-3.9, 7.83, 39.37], [-3.87, 3.09, 39.37], [-6.65, 3.85, 39.37], [-2.52, 5.46, 39.03], [-8.01, 1.48, 39.03], [-8.04, 5.46, 39.03], [-2.49, 1.47, 39.03], [-9.39, 3.85, 38.7], [-1.13, 3.09, 38.7], [-1.16, 7.83, 38.7], [-9.42, 7.07, 38.7], [-5.26, 3.47, 37.18], [-5.29, 7.45, 37.18], [-10.78, 3.47, 37.18], [-10.81, 7.45, 37.18], [-3.94, 5.46, 37.18], [-6.59, 1.47, 37.18], [-9.91, 1.48, 37.18], [-0.62, 5.46, 37.18], [-3.38, 1.47, 37.18], [-7.14, 5.46, 37.18], [-1.13, 3.09, 35.66], [-9.4, 3.85, 35.67], [-9.42, 7.07, 35.66], [-1.16, 7.83, 35.66], [-8.01, 1.47, 35.33], [-2.52, 5.46, 35.33], [-2.49, 1.48, 35.33], [-8.03, 5.46, 35.33], [-3.9, 7.83, 34.99], [-6.68, 7.07, 35.0], [-6.66, 3.85, 34.99], [-3.87, 3.08, 35.0], [-10.62, 7.28, 33.5], [-10.84, 3.36, 33.57], [-5.33, 7.48, 33.5], [-5.3, 3.45, 33.47], [-9.39, 1.46, 33.44], [-1.1, 5.37, 33.47], [-4.43, 5.48, 33.46], [-6.07, 1.49, 33.51], [-8.85, 5.45, 33.42], [-1.63, 1.6, 33.48], [-6.64, 7.13, 31.93], [-3.94, 7.87, 31.95], [-3.78, 3.09, 32.1], [-6.67, 3.87, 31.98], [-2.74, 5.36, 31.68], [-7.95, 1.69, 31.4], [-7.91, 5.48, 31.46], [-2.61, 1.5, 31.7], [-9.23, 3.86, 30.96], [-1.17, 3.09, 31.26], [-1.16, 7.73, 31.58], [-9.4, 6.96, 31.24], [-5.47, 3.75, 29.09], [-5.36, 7.53, 29.87], [-10.86, 3.34, 29.89], [-10.98, 7.52, 30.09], [-3.83, 5.59, 29.65], [-6.45, 1.6, 29.67], [-10.05, 1.41, 30.05], [-0.38, 5.4, 29.66], [-3.42, 1.56, 29.8], [-6.85, 5.61, 29.7], [-0.68, 2.61, 28.19], [-1.44, 7.88, 28.8], [-2.02, 5.69, 27.95], [-2.47, 1.62, 28.11], [-3.75, 0.43, 27.04], [-3.5, 3.31, 27.58]], "largest_force_eV_per_A": 0.048}, "notes_on_the_results": {"warnings": ["In the slab of La₂Hf₂O₇, the elements' potentials have shifted from the bulk's by amounts that differ by 0.41 eV, and their mean places its edges.", "La₂Hf₂O₇'s bare levels, and so the dipole, are those of its partly filled plane, and may be far from a real surface's. So may the line-up, where the crystals hardly bond."]}, "run_times": ["structure search with the learned potential PET-MAD and D3 (250 atoms): 670 s on 16 vCPUs (AMD EPYC).", "r²SCAN+rVV10 potentials and edges of a bulk crystal in our DFT code, 2 runs (20 to 22 atoms): 9 to 10 s each on 16 vCPUs (AMD EPYC, Intel Xeon).", "HSE06 band edges of a bulk crystal in our DFT code, 2 runs (20 to 22 atoms): 14 to 20 s each on 60 vCPUs (AMD EPYC, Intel Xeon).", "r²SCAN+rVV10 relaxation of a slab in our DFT code, 5 runs (110 to 250 atoms): 107 to 1,794 s each on 16 vCPUs (AMD EPYC).", "r²SCAN+rVV10 single point of a slab in our DFT code, 5 runs (110 to 250 atoms): 91 to 1,371 s each on 16 vCPUs (AMD EPYC, Intel Xeon)."]}